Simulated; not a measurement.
{"formula": "K2PbSi4O10", "space_group": "P-1", "property": "orbital make-up of the electronic states", "method": {"name": "r²SCAN, with Löwdin's projections of the states", "program": "our DFT code", "known_error": "In our tests on 61 crystals, our DFT code and VASP agreed within 0.05 eV on a centre and 1 point on a share nine times in ten, but another choice of orbitals often changes a share by 10 to 60% of itself, and typically moves a centre by 0.1 eV, or by 0.3 for an early metal's d and 0.7 for a metal's p."}, "notes": ["Our DFT code projects the states on free atoms' orbitals, made orthogonal by Löwdin's method, and our own script averages over energy, so counts and shares are approximate.", "A shell's centre is the mean energy of the middle 80% of its filled states, over all its element's atoms, and its marks are the means around their 10% and 90% points. Its count includes its share of the bonds, so a formally empty shell has one too.", "What a shell has below the lowest energy that is counted, as in the 2s bands of N, O and F, is left out, so its count can be short.", "Energies are from the valence-band top, and states are counted down to −12 eV, or −17 for K 3p and Pb 6s. A shell may have gaps between its marks, so its centre is a mean and needn't be a level. Weight in a distant band can pull a mark far out, and the centre too.", "The shares of the highest filled and the lowest empty state are means over any states that are degenerate with them. Those within 0.3 eV can differ, since a flatter band nearby can outweigh that state.", "The rest of the states lies in shells that aren't named, such as most elements' outer s, or in no orbital, as between the atoms. Most metals' empty p shells aren't projected on, so their neighbours' counts and shares take in part of that weight.", "These states are calculated without spin–orbit coupling, which would split Pb 6p.", "The remaining notes are on the crystal's structure and ground state.", "The gap in r²SCAN is typically 20 to 30% too narrow, by our tests.", "With spin–orbit coupling a gap in r²SCAN is usually too narrow, so it needn't be nearer the real one than the gap without."], "values": {"filled_shells": {"K 3p": {"electrons_per_atom": 6.0, "centre_eV": -11.84, "lower_mark_eV": -12.2, "upper_mark_eV": -11.5}, "Pb 6s": {"electrons_per_atom": 1.8, "centre_eV": -5.12, "lower_mark_eV": -7.3, "upper_mark_eV": -0.2}, "Pb 6p": {"electrons_per_atom": 1.0, "centre_eV": -2.93, "lower_mark_eV": -4.7, "upper_mark_eV": -0.8}, "Si 3p": {"electrons_per_atom": 0.9, "centre_eV": -5.4, "lower_mark_eV": -8.2, "upper_mark_eV": -2.4}, "O 2p": {"electrons_per_atom": 5.2, "centre_eV": -3.44, "lower_mark_eV": -7.4, "upper_mark_eV": -1.3}}, "shares_within_0.3_eV_of_the_valence_band_top_percent": {"O 2p": 68, "Pb 6s": 20, "Pb 6p": 6, "Si 3p": 2, "the rest": 4}, "shares_within_0.3_eV_of_the_conduction_band_bottom_percent": {"Pb 6p": 58, "O 2p": 11, "Pb 6s": 4, "Si 3p": 4, "the rest": 22}, "shares_of_the_highest_filled_state_percent": {"O 2p": 66, "Pb 6s": 23, "Pb 6p": 6, "Si 3p": 2, "the rest": 3}, "shares_of_the_lowest_empty_state_percent": {"Pb 6p": 54, "O 2p": 10, "Pb 6s": 5, "Si 3p": 4, "the rest": 27}}, "structure": {"cell": {"a": 7.147, "b": 8.157, "c": 10.474, "alpha": 98.92, "beta": 101.75, "gamma": 115.4}, "sites": [["K", "2i", 0.1545, 0.3016, 0.0016], ["K", "2i", 0.2282, 0.7682, 0.422], ["Pb", "2i", 0.2897, 0.2631, 0.5915], ["Si", "2i", 0.1227, 0.9025, 0.75], ["Si", "2i", 0.2656, 0.6111, 0.8137], ["Si", "2i", 0.3213, 0.1163, 0.2492], ["Si", "2i", 0.4143, 0.8016, 0.128], ["O", "2i", 0.0855, 0.1152, 0.1985], ["O", "2i", 0.1203, 0.9618, 0.6118], ["O", "2i", 0.1227, 0.6992, 0.7347], ["O", "2i", 0.1549, 0.3891, 0.7586], ["O", "2i", 0.2819, 0.6622, 0.9747], ["O", "2i", 0.2822, 0.9193, 0.1518], ["O", "2i", 0.3397, 0.058, 0.8743], ["O", "2i", 0.4001, 0.1327, 0.4045], ["O", "2i", 0.4162, 0.6847, 0.236], ["O", "2i", 0.4873, 0.287, 0.1986]], "relaxed_in": "r²SCAN", "starting_structure": "a guess, made by putting other elements into another crystal's structure, and relaxing or resizing it with learned potentials"}, "ground_state": {"method": "r²SCAN", "program": "our DFT code", "energy_above_hull_meV_per_atom": 0, "magnetic_order": "none"}, "notes_on_the_results": {"notes": ["The highest energy at which K 3p holds most of the states is −11.41 eV, and the next band begins 1.40 eV above that."]}, "run_times": {"this_property": ["Our DFT code, r²SCAN single point with density of states (34 atoms, 48 k-points, 432-point k-mesh for the density of states): 4.7 min on 16 vCPUs (Intel Xeon)."]}}